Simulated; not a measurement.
{"series": "Adsorption of H2O2 on hydroxylated (0001) faces of semiconductors", "what_changes": "the compound", "about": "These values are gathered from the members' own records, and the series may have further members that aren't given here. A pair of members is compared in the methods that have both. The methods disagree on it if two put it in opposite orders, each by more than any stated margin, and it's otherwise too close to tell if one is within that margin. Signs are counted likewise. A percentage is null where the mean size is within the margin. Agreement between methods doesn't show that they're right.", "quantities": [{"quantity": "adsorption energy, in eV", "methods_and_checks": ["Plane-wave PAW DFT, with one adsorbate in a periodic slab's cell. A learned potential proposed the poses, r²SCAN+rVV10 relaxed the best, and the other functionals took its lowest structure, which they relaxed again on metals and left as it was elsewhere, so another form may be lower in them. Each value is for the lowest structure found in which the adsorbate stays whole, counted from the clean slab and the free adsorbate, and is negative for binding. A member that reacted in every start, or in effect in its lowest structure, is missing. Reactions weren't searched for and no barrier was calculated, so a member with no remark on a lower product may be only metastable too. Members can also differ in their cell, as each one's coverage shows, and unlike surfaces in their slab's thickness and in how fully they're ended."], "members": [{"member": "4H-SiC(0001), with one OH on each top Si atom", "note": "1.0 per nm²; hydrogen-bonded; its class is unchecked against measurements", "r²SCAN+rVV10": -0.57, "rev-vdW-DF2": -0.51, "RPBE-D3": -0.4, "HSE06-D3": -0.5, "ωB97M-V": -0.48}, {"member": "GaN(0001), with OH on three in four of the top Ga atoms and H₂O on the rest", "note": "1.0 per nm²; hydrogen-bonded; counted from a metastable form of the clean slab; the search also met a lower product of a reaction, at -1.04 eV in r²SCAN+rVV10; its class is unchecked against measurements", "r²SCAN+rVV10": -0.89, "rev-vdW-DF2": -0.79, "RPBE-D3": -0.69, "HSE06-D3": -0.81, "ωB97M-V": -0.71}, {"member": "hydroxylated wurtzite ZnO(0001), with 5.6 bridging OH per nm²", "note": "0.9 per nm²; O bonded to the surface's Zn at 2.09 Å, hydrogen-bonded, with 4 Zn–O bonds of the slab opened; the search also met a lower product of a reaction, at -1.72 eV in r²SCAN+rVV10; its class is unchecked against measurements", "r²SCAN+rVV10": -1.61, "rev-vdW-DF2": -1.48, "RPBE-D3": -1.44, "HSE06-D3": -1.53, "ωB97M-V": -1.35}], "agreement": {"margin": 0.05, "all methods": {"on_each_member's_sign": {"agree": 3, "disagree": 0}, "on_each_pair's_order": {"agree": 3, "disagree": 0}}, "rev-vdW-DF2 against r²SCAN+rVV10": {"on_each_member's_sign": {"agree": 3, "disagree": 0}, "on_each_pair's_order": {"agree": 3, "disagree": 0}, "mean_difference": 0.0967, "mean_absolute_difference_as_percent_of_the_mean_size": 9.4, "mean_absolute_difference_in_changes_between_members_as_percent_of_their_mean_size": 6.7}, "RPBE-D3 against r²SCAN+rVV10": {"on_each_member's_sign": {"agree": 3, "disagree": 0}, "on_each_pair's_order": {"agree": 3, "disagree": 0}, "mean_difference": 0.18, "mean_absolute_difference_as_percent_of_the_mean_size": 17.6, "mean_absolute_difference_in_changes_between_members_as_percent_of_their_mean_size": 2.9}, "HSE06-D3 against r²SCAN+rVV10": {"on_each_member's_sign": {"agree": 3, "disagree": 0}, "on_each_pair's_order": {"agree": 3, "disagree": 0}, "mean_difference": 0.0767, "mean_absolute_difference_as_percent_of_the_mean_size": 7.5, "mean_absolute_difference_in_changes_between_members_as_percent_of_their_mean_size": 1.0}, "ωB97M-V against r²SCAN+rVV10": {"on_each_member's_sign": {"agree": 3, "disagree": 0}, "on_each_pair's_order": {"agree": 3, "disagree": 0}, "mean_difference": 0.177, "mean_absolute_difference_as_percent_of_the_mean_size": 17.3, "mean_absolute_difference_in_changes_between_members_as_percent_of_their_mean_size": 16.3}}}]}